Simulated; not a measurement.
{"material": "Fm-3m ZrC(100) on P2₁/c SrBiO₃(010)", "family": "metals on semiconductors and insulators", "design": {"substrate": "SrBiO3", "film": "ZrC", "fit": 1}, "method": "One abrupt interface between two stoichiometric slabs in vacuum, at 0 K, with the film strained to the substrate. Indices are on the axes of each space group's standard setting. Each crystal was relaxed beforehand in r²SCAN+rVV10 in VASP. The learned potential PET-MAD ranked its faces and endings, and with D3 chose the arrangement, and but for magnetic metals and some other magnets set the film's thinning and inner displacements and each slab's far face, which DFT holds as they are. r²SCAN+rVV10 in our DFT code (PAW, 480 eV, dipole correction) relaxed up to 6 Å on each side of the interface, and the same atoms of each slab alone, for up to three pairs of endings. The values are those of the pair with the highest work of separation less the cost of its two cuts, which is the potential's less what the bare slabs gain in DFT. Band edges are those of the unstrained bulk crystals in HSE06, plus any spin–orbit shift from r²SCAN in VASP, lined up by the atoms' potentials in each slab's middle, and followed to the interface along any field there.", "check_against_measurements": {"summary": "The barriers were compared with published measurements on 249 pairs, whatever face was measured and with a pair's two barriers related by its measured gap, and were 0.45 eV off for electrons and 0.53 for holes (root mean square), with the largest misses on wide gaps. Their differences between two substrates under one metal beat predicting none, though for electrons only narrowly without the gaps of over 5 eV, but those between two metals on one substrate didn't: they were 0.44 eV off against 0.38, though 70% of those measured at 0.2 eV or more had the right sign. The works were compared with those of 62 pairs, mostly from liquid drops on ceramics or glass and then raised by 28% (the median by which the solid metals' calculated surface energies exceed their liquids' measured surface tensions), and were 0.76 J/m² too high on average, most of all on nitrides, SiC and diamond, and their differences were worse than predicting none (1.04 against 0.54 J/m²). The dipole is unchecked. Where two metals' barriers were calculated to differ by 0.65 eV or more, the measured difference was typically a third of that, so a ranking of metals is the calculation's, and may not hold in real contacts. The 25 electron barriers that were calculated at 0.6 eV or less, with 1.5 eV or more for holes, were 0.5 eV too low on average. About a fifth of the library was added after this comparison: most of its magnets, ordered alloys and semimetals, every crystal of over 24 atoms, and those with Pr, Nd or a noble gas. Eleven electron barriers with those metals, seven of them Cr's, were then 0.77 eV off, or 0.43 without Cr on BN, which was 2.2 eV too low. Three more were stopped unfinished.", "properties": {"electron barrier": {"bar": "missed, with an error in a change of substrate of 0.63 eV, against a bar of 0.40 and 1.31 for predicting no change", "least_change_taken_as_resolved": "0.65 eV"}, "hole barrier": {"bar": "missed, with an error in a change of substrate of 0.80 eV, against a bar of 0.40 and 1.71 for predicting no change", "least_change_taken_as_resolved": "0.8 eV"}}, "failed": {"a barrier's change between two metals on one substrate": "an error of 0.44 eV, against a bar of 0.40 and 0.38 for predicting no change", "work of separation": "an error in a change of 1.04 J/m², against a bar of 0.45 and 0.54 for predicting no change"}}, "warnings": ["Spin–orbit coupling may close or invert SrBiO₃'s gap, which these edges don't allow for, so they may be out by a few tenths of an eV.", "Nothing tests how far the two crystals would react in time, or whether this interface could be grown. Other faces, endings or oxygen contents can give very different values."], "caution": "Some of these results are doubtful; see the notes after them.", "substrate": {"formula": "SrBiO3", "space_group": "P2_1/c", "lattice_lengths_A": [5.937, 6.121, 10.35], "face": "(010)", "cells_in_the_ending": 1, "outer_planes_before_relaxing": "O₂, SrO at 1.0 Å, Bi₂O at 1.4 Å, Sr at 1.6 Å", "on_the_relaxed_bare_face": "each element's outermost atom lies at a depth of 0.0 Å for O, 0.8 Å for Sr and 1.0 Å for Bi", "hse06_gap_eV": 1.09, "r2scan_rvv10_gap_without_spin_orbit_coupling_eV": 0.68, "spin_orbit_coupling_included": true, "bare_ionisation_energy_eV": 5.57, "bare_electron_affinity_eV": 4.48}, "film": {"formula": "ZrC", "space_group": "Fm-3m", "lattice_lengths_A": [4.705, 4.705, 4.705], "face": "(100)", "cells_in_the_ending": 1, "outer_planes_before_relaxing": "ZrC, ZrC at 2.4 Å", "on_the_relaxed_bare_face": "each element's outermost atom lies at a depth of 0.0 Å for C and 0.1 Å for Zr", "note": "The lattice lengths are the unstrained crystal's, and the bare levels the strained film's.", "bare_work_function_eV": 4.13}, "fit": "9 cells of ZrC(100) on 2 of SrBiO₃(010), with [011] along [001], in 100.7 Å² and 250 atoms; the film is strained by +3.7% and −2.6% in the plane and −0.1% along its normal", "values": {"electron_barrier_eV": 0.68, "hole_barrier_eV": 0.41, "work_of_separation_J_per_m2": 2.16, "shortest_distance_across_A": 1.38, "interface_dipole_eV": -1.02}, "standard_errors": {"work_of_separation_J_per_m2": 0.02, "electron_barrier_eV": 0.36, "hole_barrier_eV": 0.36, "interface_dipole_eV": 0.47, "shortest_distance_across_A": 0.01}, "definitions": {"electron_barrier_eV": "The substrate's conduction edge less the Fermi level.", "hole_barrier_eV": "The Fermi level less the substrate's valence edge.", "work_of_separation_J_per_m2": "The energy to part the interface into two relaxed slabs, with the film still strained.", "shortest_distance_across_A": "The shortest distance between an atom of the substrate and one of the film.", "interface_dipole_eV": "How far joining raises the film's levels against the substrate's, from where a common vacuum level puts them.", "standard_errors": "Rough allowances for tied endings, a field in a slab, charge in r²SCAN's bands or a semimetal's gap on the k-mesh. They aren't statistical, and leave out the method's own error."}, "search": ["the learned potential PET-MAD, with D3's dispersion, relaxed 32 placings of 2 pairs of endings, and has a work of separation of 2.51 J/m² for this one", "SrBiO₃ ends, before relaxing and in one cell of its face, in O₂, SrO at 1.0 Å, Bi₂O at 1.4 Å, Sr at 1.6 Å", "ZrC ends, before relaxing and in one cell of its face, in ZrC, ZrC at 2.4 Å"], "other_endings": ["in the same DFT with SrBiO₃ ending in O, O at 0.6 Å, SrO at 1.6 Å, Bi₂O at 2.0 Å (the cut goes through a plane of O₂, and leaves it partly filled, with O), which ranks 0.06 J/m² behind: electron barrier −0.04 eV, hole barrier 1.13 eV, dipole −0.08 eV and work of separation 2.12 J/m², with a bare ionisation energy of 5.34 eV for SrBiO₃ and C–O nearest across (its joined cell's furthest atom, of O, moved 1.69 Å; less sure, for charge in r²SCAN's own bands, a negative barrier, a rearranged joined cell and the start of a reaction or of mixing)", "another pair of endings ties with the first, in this ranking or in the potential's alone, so its values could have come first"], "bonding": "shortest distance across 1.38 Å (C–O, the film's atom first); contacts within 1.17 times their covalent radii and 0.7 Å of both atoms' shortest: C–O 1.0 per nm² at 1.38 Å, Zr–O 6.0 per nm² at 1.94–2.07 Å, C–Sr 1.0 per nm² at 2.97 Å, Zr–Sr 1.0 per nm² at 3.89 Å", "structure": {"cell_A": [[5.937, 8.479, 0.0], [-5.937, 8.479, 0.0], [0.0, 0.0, 48.0]], "symbols": "O O Sr O Bi Bi O Sr O O O O Sr O Bi Bi O Sr O O O O Sr O Bi Bi O Sr O O O O Sr O Bi Bi O Sr O O O O Sr O Bi Bi O Sr O O O O Sr O Bi Bi O Sr O O O O Sr O Bi Bi O Sr O O O O Sr O Bi Bi O Sr O O O O Sr O Bi Bi O Sr O O O O Sr O Bi Bi O Sr O O O O Sr O Bi Bi O Sr O O O O Sr O Bi Bi O Sr O O O O Sr O Bi Bi O Sr O O O O Sr O Bi Bi O Sr O O O O Sr O Bi Bi O Sr O O O O Sr O Bi Bi O Sr O O Zr C Zr C Zr C Zr C Zr C Zr C Zr C Zr C Zr C Zr C Zr C Zr C Zr C Zr C Zr C Zr C Zr C Zr C Zr C Zr C Zr C Zr C Zr C Zr C Zr C Zr C Zr C Zr C Zr C Zr C Zr C Zr C Zr C Zr C Zr C Zr C Zr C Zr C Zr C Zr C Zr C Zr C Zr C Zr C Zr C", "substrate_atoms": 160, "positions_from_the_learned_potential_A": [[2.2, 4.13, 6.62], [-3.92, 8.66, 6.7], [3.01, 6.36, 7.3], [-0.34, 10.5, 7.28], [-5.68, 8.55, 7.68], [0.3, 12.67, 7.37], [0.53, 6.46, 7.74], [-2.78, 10.64, 7.67], [4.3, 8.16, 8.53], [-1.86, 13.29, 8.92], [-4.95, 8.87, 9.56], [1.09, 3.92, 9.39], [-0.11, 14.79, 10.24], [-2.45, 10.73, 10.26], [2.94, 4.28, 10.54], [-2.98, 8.5, 10.59], [2.32, 6.28, 10.85], [0.01, 2.21, 10.88], [-1.25, 13.16, 11.73], [4.83, 7.99, 11.86], [1.86, 3.75, 12.31], [-4.22, 8.92, 12.45], [3.05, 6.37, 13.31], [-0.62, 10.5, 13.36], [0.0, 0.0, 13.62], [-0.0, 12.72, 13.62], [0.62, 6.46, 13.87], [-3.05, 10.59, 13.93], [4.22, 8.04, 14.79], [-1.86, 13.21, 14.92], [-4.83, 8.97, 15.37], [1.25, 3.8, 15.51], [-0.08, 14.83, 16.37], [-2.35, 10.7, 16.42], [-2.97, 12.72, 16.68], [-2.97, 8.48, 16.68], [2.35, 6.26, 16.93], [0.08, 2.13, 16.99], [-1.25, 13.16, 17.85], [4.83, 7.99, 17.98], [1.86, 3.75, 18.43], [-4.22, 8.92, 18.57], [3.05, 6.37, 19.43], [-0.62, 10.5, 19.48], [0.0, 0.0, 19.74], [-0.0, 12.72, 19.74], [0.62, 6.46, 19.99], [-3.05, 10.59, 20.05], [4.22, 8.04, 20.91], [-1.86, 13.21, 21.04], [-4.83, 8.97, 21.49], [1.25, 3.8, 21.63], [-0.08, 14.83, 22.49], [-2.35, 10.7, 22.54], [-2.97, 12.72, 22.8], [-2.97, 8.48, 22.8], [2.35, 6.26, 23.05], [0.08, 2.13, 23.11], [-1.25, 13.16, 23.97], [4.83, 7.99, 24.1], [1.86, 3.75, 24.55], [-4.22, 8.92, 24.69], [3.07, 6.49, 25.54], [-0.58, 10.45, 25.6], [-5.88, 8.48, 25.94], [0.15, 12.8, 26.03], [0.54, 6.48, 26.0], [-2.97, 10.61, 25.98], [3.89, 8.39, 27.32], [-1.77, 13.52, 27.26], [-4.63, 9.47, 27.72], [1.24, 4.22, 27.96], [-0.25, 15.17, 28.88], [-2.06, 10.75, 28.35], [-2.76, 12.71, 28.93], [-2.99, 8.77, 28.77], [3.29, 6.51, 29.82], [-0.47, 2.67, 28.88], [-0.05, 12.9, 29.86], [5.03, 8.95, 29.89], [2.2, 12.61, 6.62], [2.02, 8.66, 6.7], [-2.93, 6.36, 7.3], [-0.34, 2.02, 7.28], [0.25, 8.55, 7.68], [0.3, 4.19, 7.37], [0.53, 14.93, 7.74], [3.16, 10.64, 7.67], [-1.64, 8.16, 8.53], [-1.86, 4.81, 8.92], [0.99, 8.87, 9.56], [1.09, 12.4, 9.39], [-0.11, 6.31, 10.24], [3.49, 10.73, 10.26], [2.94, 12.76, 10.54], [2.95, 8.5, 10.59], [-3.62, 6.28, 10.85], [0.01, 10.69, 10.88], [-1.25, 4.68, 11.73], [-1.11, 7.99, 11.86], [1.86, 12.23, 12.31], [1.72, 8.92, 12.45], [-2.89, 6.37, 13.31], [-0.62, 2.02, 13.36], [-0.0, 8.48, 13.62], [-0.0, 4.24, 13.62], [0.62, 14.94, 13.87], [2.89, 10.59, 13.93], [-1.72, 8.04, 14.79], [-1.86, 4.73, 14.92], [1.11, 8.97, 15.37], [1.25, 12.28, 15.51], [-0.08, 6.35, 16.37], [3.58, 10.7, 16.42], [2.97, 12.72, 16.68], [2.97, 8.48, 16.68], [-3.58, 6.26, 16.93], [0.08, 10.61, 16.99], [-1.25, 4.68, 17.85], [-1.11, 7.99, 17.98], [1.86, 12.23, 18.43], [1.72, 8.92, 18.57], [-2.89, 6.37, 19.43], [-0.62, 2.02, 19.48], [-0.0, 8.48, 19.74], [-0.0, 4.24, 19.74], [0.62, 14.94, 19.99], [2.89, 10.59, 20.05], [-1.72, 8.04, 20.91], [-1.86, 4.73, 21.04], [1.11, 8.97, 21.49], [1.25, 12.28, 21.63], [-0.08, 6.35, 22.49], [3.58, 10.7, 22.54], [2.97, 12.72, 22.8], [2.97, 8.48, 22.8], [-3.58, 6.26, 23.05], [0.08, 10.61, 23.11], [-1.25, 4.68, 23.97], [-1.11, 7.99, 24.1], [1.86, 12.23, 24.55], [1.72, 8.92, 24.69], [-2.76, 6.27, 25.5], [-0.54, 2.06, 25.65], [-0.02, 8.49, 25.86], [0.04, 4.23, 25.81], [1.17, 14.57, 26.85], [2.97, 10.55, 26.01], [-1.81, 7.92, 27.07], [-1.84, 4.37, 27.22], [0.9, 8.64, 27.76], [1.4, 11.75, 27.44], [0.03, 6.37, 28.48], [2.84, 11.07, 29.78], [2.56, 13.11, 28.77], [2.96, 8.59, 29.18], [-3.98, 7.01, 29.9], [0.21, 10.58, 29.1], [-1.31, 5.05, 29.89], [-1.07, 8.15, 30.87], [-3.87, 7.17, 41.3], [-0.25, 15.18, 41.38], [-0.24, 15.18, 39.02], [-3.87, 7.17, 39.05], [-3.87, 7.17, 36.7], [-0.24, 15.18, 36.7], [-0.25, 15.17, 34.33], [-3.87, 7.17, 34.37], [-3.98, 7.08, 31.87], [-0.27, 15.18, 32.09], [5.37, 9.06, 41.3], [3.05, 8.58, 41.38], [3.06, 8.59, 39.02], [5.36, 9.06, 39.05], [5.36, 9.06, 36.7], [3.05, 8.59, 36.7], [3.09, 8.6, 34.36], [5.36, 9.05, 34.38], [5.36, 9.06, 31.89], [2.99, 8.59, 32.1], [2.73, 10.94, 41.3], [0.41, 10.47, 41.38], [0.42, 10.47, 39.02], [2.73, 10.94, 39.05], [2.72, 10.94, 36.7], [0.42, 10.47, 36.7], [0.44, 10.52, 34.36], [2.73, 10.94, 34.38], [2.71, 10.96, 31.87], [0.42, 10.48, 32.04], [0.09, 12.82, 41.3], [-2.22, 12.35, 41.38], [-2.22, 12.35, 39.02], [0.09, 12.82, 39.05], [0.09, 12.82, 36.7], [-2.22, 12.35, 36.7], [-2.19, 12.4, 34.37], [0.08, 12.82, 34.41], [0.06, 12.84, 31.83], [-2.26, 12.32, 32.08], [3.39, 6.23, 41.3], [1.07, 5.76, 41.38], [1.08, 5.76, 39.02], [3.39, 6.23, 39.05], [3.38, 6.23, 36.7], [1.08, 5.76, 36.7], [1.06, 5.76, 34.35], [3.38, 6.23, 34.38], [3.33, 6.24, 31.9], [1.07, 5.77, 32.05], [0.75, 8.11, 41.3], [-1.56, 7.64, 41.38], [-1.56, 7.64, 39.02], [0.75, 8.11, 39.05], [0.75, 8.11, 36.7], [-1.56, 7.64, 36.7], [-1.58, 7.61, 34.31], [0.74, 8.12, 34.36], [0.79, 8.16, 32.14], [-1.56, 7.64, 32.03], [-1.89, 10.0, 41.3], [-4.2, 9.52, 41.38], [-4.2, 9.53, 39.02], [-1.89, 10.0, 39.05], [-1.89, 10.0, 36.7], [-4.2, 9.53, 36.7], [-4.22, 9.48, 34.35], [-1.89, 10.0, 34.34], [-1.9, 10.05, 32.12], [-4.17, 9.56, 32.02], [1.41, 3.4, 41.3], [-0.9, 2.93, 41.38], [-0.9, 2.93, 39.02], [1.41, 3.4, 39.05], [1.41, 3.4, 36.7], [-0.9, 2.93, 36.7], [-0.93, 2.92, 34.35], [1.41, 3.4, 34.36], [1.43, 3.4, 32.15], [-0.84, 2.91, 32.07], [-1.23, 5.29, 41.3], [2.39, 13.29, 41.38], [2.4, 13.3, 39.02], [-1.23, 5.29, 39.05], [-1.23, 5.29, 36.7], [2.39, 13.3, 36.7], [2.39, 13.29, 34.33], [-1.24, 5.28, 34.39], [-1.23, 5.15, 31.85], [2.38, 13.25, 32.09]], "relaxed_positions_A": [[2.2, 4.13, 6.62], [-3.92, 8.66, 6.7], [3.01, 6.36, 7.3], [-0.34, 10.5, 7.28], [-5.68, 8.55, 7.68], [0.3, 12.67, 7.37], [0.53, 6.46, 7.74], [-2.78, 10.64, 7.67], [4.3, 8.16, 8.53], [-1.86, 13.29, 8.92], [-4.95, 8.87, 9.56], [1.09, 3.92, 9.39], [-0.11, 14.79, 10.24], [-2.45, 10.73, 10.26], [2.94, 4.28, 10.54], [-2.98, 8.5, 10.59], [2.32, 6.28, 10.85], [0.01, 2.21, 10.88], [-1.25, 13.16, 11.73], [4.83, 7.99, 11.86], [1.86, 3.75, 12.31], [-4.22, 8.92, 12.45], [3.05, 6.37, 13.31], [-0.62, 10.5, 13.36], [0.0, 0.0, 13.62], [-0.0, 12.72, 13.62], [0.62, 6.46, 13.87], [-3.05, 10.59, 13.93], [4.22, 8.04, 14.79], [-1.86, 13.21, 14.92], [-4.83, 8.97, 15.37], [1.25, 3.8, 15.51], [-0.08, 14.83, 16.37], [-2.35, 10.7, 16.42], [-2.97, 12.72, 16.68], [-2.97, 8.48, 16.68], [2.35, 6.26, 16.93], [0.08, 2.13, 16.99], [-1.25, 13.16, 17.85], [4.83, 7.99, 17.98], [1.86, 3.75, 18.43], [-4.22, 8.92, 18.57], [3.05, 6.37, 19.43], [-0.62, 10.5, 19.48], [0.0, 0.0, 19.74], [-0.0, 12.72, 19.74], [0.62, 6.46, 19.99], [-3.05, 10.59, 20.05], [4.22, 8.04, 20.91], [-1.86, 13.21, 21.04], [-4.83, 8.97, 21.49], [1.25, 3.8, 21.63], [-0.08, 14.83, 22.49], [-2.35, 10.7, 22.54], [-2.97, 12.72, 22.8], [-2.97, 8.48, 22.8], [2.35, 6.26, 23.05], [0.08, 2.13, 23.11], [-1.25, 13.16, 23.97], [4.83, 7.99, 24.1], [1.86, 3.75, 24.55], [-4.22, 8.92, 24.69], [3.06, 6.47, 25.54], [-0.57, 10.5, 25.58], [-5.88, 8.47, 25.95], [0.16, 12.75, 26.04], [0.51, 6.46, 25.97], [-2.98, 10.6, 25.97], [3.9, 8.46, 27.34], [-1.77, 13.56, 27.28], [-4.64, 9.46, 27.74], [1.24, 4.22, 27.9], [-0.25, 15.18, 28.91], [-2.03, 10.77, 28.28], [-2.77, 12.71, 28.91], [-2.99, 8.81, 28.79], [3.37, 6.46, 29.87], [-0.52, 2.67, 28.89], [-0.08, 12.86, 29.88], [5.02, 8.94, 29.92], [2.2, 12.61, 6.62], [2.02, 8.66, 6.7], [-2.93, 6.36, 7.3], [-0.34, 2.02, 7.28], [0.25, 8.55, 7.68], [0.3, 4.19, 7.37], [0.53, 14.93, 7.74], [3.16, 10.64, 7.67], [-1.64, 8.16, 8.53], [-1.86, 4.81, 8.92], [0.99, 8.87, 9.56], [1.09, 12.4, 9.39], [-0.11, 6.31, 10.24], [3.49, 10.73, 10.26], [2.94, 12.76, 10.54], [2.95, 8.5, 10.59], [-3.62, 6.28, 10.85], [0.01, 10.69, 10.88], [-1.25, 4.68, 11.73], [-1.11, 7.99, 11.86], [1.86, 12.23, 12.31], [1.72, 8.92, 12.45], [-2.89, 6.37, 13.31], [-0.62, 2.02, 13.36], [0.0, 8.48, 13.62], [0.0, 4.24, 13.62], [0.62, 14.94, 13.87], [2.89, 10.59, 13.93], [-1.72, 8.04, 14.79], [-1.86, 4.73, 14.92], [1.11, 8.97, 15.37], [1.25, 12.28, 15.51], [-0.08, 6.35, 16.37], [3.58, 10.7, 16.42], [2.97, 12.72, 16.68], [2.97, 8.48, 16.68], [-3.58, 6.26, 16.93], [0.08, 10.61, 16.99], [-1.25, 4.68, 17.85], [-1.11, 7.99, 17.98], [1.86, 12.23, 18.43], [1.72, 8.92, 18.57], [-2.89, 6.37, 19.43], [-0.62, 2.02, 19.48], [0.0, 8.48, 19.74], [0.0, 4.24, 19.74], [0.62, 14.94, 19.99], [2.89, 10.59, 20.05], [-1.72, 8.04, 20.91], [-1.86, 4.73, 21.04], [1.11, 8.97, 21.49], [1.25, 12.28, 21.63], [-0.08, 6.35, 22.49], [3.58, 10.7, 22.54], [2.97, 12.72, 22.8], [2.97, 8.48, 22.8], [-3.58, 6.26, 23.05], [0.08, 10.61, 23.11], [-1.25, 4.68, 23.97], [-1.11, 7.99, 24.1], [1.86, 12.23, 24.55], [1.72, 8.92, 24.69], [-2.74, 6.28, 25.5], [-0.51, 2.02, 25.67], [-0.01, 8.51, 25.86], [0.06, 4.23, 25.82], [1.37, 14.41, 27.1], [2.99, 10.55, 26.0], [-1.84, 7.96, 27.11], [-1.83, 4.42, 27.21], [0.92, 8.61, 27.78], [1.4, 11.67, 27.44], [-0.04, 6.36, 28.45], [2.86, 10.89, 29.8], [2.49, 13.16, 28.68], [2.94, 8.57, 29.2], [-3.92, 6.99, 29.89], [0.21, 10.55, 29.11], [-1.22, 4.98, 29.93], [-1.04, 8.15, 30.86], [-3.85, 7.15, 41.34], [-0.23, 15.15, 41.41], [-0.23, 15.16, 39.06], [-3.86, 7.15, 39.09], [-3.86, 7.15, 36.74], [-0.23, 15.16, 36.74], [-0.24, 15.15, 34.36], [-3.85, 7.14, 34.4], [-3.95, 7.06, 31.88], [-0.24, 15.15, 32.1], [5.38, 9.03, 41.34], [3.07, 8.56, 41.41], [3.07, 8.56, 39.06], [5.38, 9.03, 39.09], [5.38, 9.03, 36.74], [3.07, 8.56, 36.74], [3.1, 8.58, 34.38], [5.37, 9.03, 34.42], [5.37, 9.03, 31.91], [3.01, 8.56, 32.13], [2.74, 10.92, 41.34], [0.43, 10.44, 41.41], [0.43, 10.45, 39.06], [2.74, 10.92, 39.09], [2.74, 10.92, 36.74], [0.43, 10.45, 36.74], [0.46, 10.5, 34.38], [2.75, 10.92, 34.42], [2.73, 10.93, 31.86], [0.44, 10.45, 32.07], [0.1, 12.8, 41.34], [-2.21, 12.33, 41.41], [-2.21, 12.33, 39.06], [0.1, 12.8, 39.09], [0.1, 12.8, 36.74], [-2.21, 12.33, 36.74], [-2.18, 12.37, 34.4], [0.1, 12.8, 34.44], [0.07, 12.81, 31.86], [-2.24, 12.28, 32.12], [3.4, 6.2, 41.34], [1.09, 5.73, 41.41], [1.09, 5.74, 39.06], [3.4, 6.2, 39.09], [3.4, 6.21, 36.74], [1.09, 5.73, 36.74], [1.08, 5.73, 34.39], [3.41, 6.2, 34.42], [3.36, 6.22, 31.93], [1.1, 5.74, 32.1], [0.76, 8.09, 41.34], [-1.55, 7.62, 41.41], [-1.55, 7.62, 39.06], [0.76, 8.09, 39.09], [0.76, 8.09, 36.74], [-1.55, 7.62, 36.74], [-1.57, 7.59, 34.35], [0.76, 8.08, 34.39], [0.8, 8.12, 32.16], [-1.53, 7.62, 32.04], [-1.88, 9.97, 41.34], [-4.19, 9.5, 41.41], [-4.19, 9.5, 39.06], [-1.88, 9.97, 39.09], [-1.88, 9.97, 36.74], [-4.19, 9.5, 36.74], [-4.21, 9.46, 34.38], [-1.88, 9.97, 34.38], [-1.88, 10.01, 32.14], [-4.15, 9.55, 32.05], [1.42, 3.38, 41.34], [-0.89, 2.91, 41.41], [-0.89, 2.91, 39.06], [1.42, 3.38, 39.09], [1.42, 3.38, 36.74], [-0.89, 2.91, 36.74], [-0.92, 2.9, 34.37], [1.42, 3.38, 34.39], [1.44, 3.37, 32.17], [-0.81, 2.88, 32.1], [-1.22, 5.26, 41.34], [2.41, 13.27, 41.41], [2.41, 13.27, 39.06], [-1.22, 5.26, 39.09], [-1.22, 5.26, 36.74], [2.41, 13.27, 36.74], [2.41, 13.27, 34.35], [-1.23, 5.26, 34.43], [-1.2, 5.14, 31.86], [2.39, 13.22, 32.1]], "largest_force_eV_per_A": 0.064}, "notes_on_the_results": {"known_limit": "Against measurements of liquid metals on crystals with a gap, this method's works of separation did worse than predicting no change. They are those of ideal, clean faces, and can be many times the measured ones, above all on diamond, SiC and nitrides. ", "warnings": ["The joined cell has rearranged, moving an atom of O in SrBiO₃ by 1.4 Å, and another search could end elsewhere.", "The crystals have begun to react or mix, and the values include that. These atoms have lost at least half of their shortest bonds to their own crystal, and are bonded to the other: 1 O of SrBiO₃ (from Bi to Zr) and 1 O of SrBiO₃ (from Sr to C).", "Alone, the slab of SrBiO₃ has rearranged, moving an atom of O by 2.8 Å. Its bare levels are that slab's, and the work is measured against it."]}, "run_times": ["structure search with the learned potential PET-MAD and D3 (250 atoms): 566 s on 16 vCPUs (AMD EPYC).", "r²SCAN+rVV10 potentials and edges of a bulk crystal in our DFT code (20 atoms): 9 s on 16 vCPUs (AMD EPYC).", "HSE06 band edges of a bulk crystal in our DFT code (20 atoms): 9 s on 60 vCPUs (AMD EPYC).", "r²SCAN+rVV10 relaxation of a slab in our DFT code, 5 runs (90 to 250 atoms): 67 to 1,430 s each on 16 vCPUs (Intel Xeon).", "r²SCAN+rVV10 single point of a slab in our DFT code, 2 runs (250 atoms): 609 to 620 s each on 60 vCPUs (Intel Xeon).", "r²SCAN+rVV10 single point of a slab in our DFT code, 3 runs (90 to 160 atoms): 109 to 890 s each on 16 vCPUs (Intel Xeon)."]}